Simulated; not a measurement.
{"formula": "Mg2Ru7O18", "space_group": "P-1", "property": "orbital make-up of the electronic states", "method": {"name": "r²SCAN, with Löwdin's projections of the states", "program": "our DFT code", "known_error": "In our tests on 61 crystals, our DFT code and VASP agreed within 0.05 eV on a centre and 1 point on a share nine times in ten, but another choice of orbitals often changes a share by 10 to 60% of itself, and typically moves a centre by 0.1 eV, or by 0.3 for an early metal's d and 0.7 for a metal's p."}, "notes": ["Our DFT code projects the states on free atoms' orbitals, made orthogonal by Löwdin's method, and our own script averages over energy, so counts and shares are approximate.", "A shell's centre is the mean energy of the middle 80% of its filled states, over all its element's atoms, and its marks are the means around their 10% and 90% points. Its count includes its share of the bonds, so a formally empty shell has one too.", "What a shell has below the lowest energy that is counted, as in the 2s bands of N, O and F, is left out, so its count can be short.", "Energies are from the Fermi level, and states are counted down to −12 eV. A shell may have gaps between its marks, so its centre is a mean and needn't be a level. Weight in a distant band can pull a mark far out, and the centre too.", "Densities of states are of both spins, and are converged to about 5%, except beside narrow peaks and in dips. Those at the Fermi level are averaged over about 0.1 eV, so beside a steep edge they take in its tail.", "The rest of the states lies in shells that aren't named, such as most elements' outer s, or in no orbital, as between the atoms. Most metals' empty p shells aren't projected on, so their neighbours' counts and shares take in part of that weight.", "The remaining notes are on the crystal's structure and ground state.", "Without a U, r²SCAN can turn an insulating oxide or halide with moments into a metal.", "r²SCAN can give a metal moments that are too large, or that the real one lacks, and can choose the wrong order."], "caution": "The crystal's structure or ground state is in some doubt; see the notes after the results.", "values": {"filled_shells": {"Ru 4d": {"electrons_per_atom": 5.8, "centre_eV": -4.22, "lower_mark_eV": -7.7, "upper_mark_eV": -0.7}, "O 2p": {"electrons_per_atom": 4.8, "centre_eV": -4.51, "lower_mark_eV": -7.4, "upper_mark_eV": -1.8}}, "states_at_the_fermi_level_per_eV_per_atom": 0.13, "mean_states_per_eV_per_atom_in_ranges_from_the_fermi_level": {"−1.5 to 0 eV": 0.46, "−0.3 to 0 eV": 0.25, "0 to 0.3 eV": 0.32, "0 to 1.5 eV": 0.44}, "shares_at_the_fermi_level_percent": {"Ru 4d": 64, "O 2p": 32, "the rest": 3}, "states_at_the_fermi_level_per_eV_per_atom_of_its_element": {"Ru 4d": 0.33, "O 2p": 0.064}}, "structure": {"cell": {"a": 6.594, "b": 6.993, "c": 7.544, "alpha": 91.48, "beta": 97.14, "gamma": 115.72}, "sites": [["Mg", "2i", 0.417, 0.6754, 0.0201], ["Ru", "1a", 0, 0, 0], ["Ru", "2i", 0.1661, 0.3768, 0.6945], ["Ru", "2i", 0.2213, 0.8842, 0.6939], ["Ru", "2i", 0.3775, 0.2847, 0.3806], ["O", "2i", 0.0606, 0.2624, 0.9077], ["O", "2i", 0.0777, 0.1356, 0.2473], ["O", "2i", 0.0955, 0.748, 0.4637], ["O", "2i", 0.1578, 0.6252, 0.8094], ["O", "2i", 0.2682, 0.1624, 0.598], ["O", "2i", 0.3079, 0.0387, 0.932], ["O", "2i", 0.3218, 0.5174, 0.4852], ["O", "2i", 0.484, 0.0876, 0.3187], ["O", "2i", 0.4998, 0.4733, 0.1784]], "relaxed_in": "r²SCAN", "starting_structure": "a guess, made by putting other elements into another crystal's structure, and relaxing or resizing it with learned potentials"}, "ground_state": {"method": "r²SCAN", "program": "our DFT code", "energy_above_hull_meV_per_atom": 122, "magnetic_order": "antiferromagnetic"}, "notes_on_the_results": {"notes": ["Within 1.5 eV of the Fermi level the density of states, per eV and atom and averaged over about 0.1 eV, is highest (0.64) at −0.85 eV. It stays above half of that from −1.88 to −0.38 eV, which reaches beyond those 1.5 eV. Within 1.5 eV of the Fermi level it is lowest (0.056) at the upper end of that range.", "The remaining notes are on the crystal's structure and ground state.", "The ground state leaves out spin–orbit coupling, which is strong on Ru, and can change or remove the moments, and with them the order and any gap."]}, "run_times": {"this_property": ["Our DFT code, r²SCAN single point with density of states (54 atoms, 80 k-points, 560-point k-mesh for the density of states, spin-polarised): 18 min on 16 vCPUs (AMD EPYC)."]}}